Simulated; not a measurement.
{"reaction": "W(CH3)2Cl3 + Al(CH3)3 → W(CH3)3Cl2 + Al(CH3)2Cl", "what": "Exchange of ligands in the gas: Cl on W changes places with CH3 on the Al of Al(CH3)3.", "about": "One reaction of two uncharged molecules in the gas. The first is a precursor for atomic layer or chemical vapour deposition, a fragment of one or the product of its earlier exchanges, and the other a co-reactant, etchant, by-product or radical that it may meet. Such reactions run where doses overlap, and are only analogues of those on a surface. The reaction was listed by rule, so the same pair may react faster in another way, and its molecules may never have been made. Each is taken as a monomer, though some, such as BH3 and many of Al's, dimerise. Formulas show which atoms are joined, and no multiple bonds.", "method": {"program": "PySCF 2.15.1, in Gaussian basis sets with density fitting. Elements beyond Kr have scalar-relativistic core potentials, and lighter ones no relativity.", "search": "The learned potential OrbMol-v2 searched each molecule's shapes, conformers and spins. It sought the path from random guesses with the bonds half made, and by drawing the free molecules together, and followed each saddle down on both sides. Isomers of one complex are taken to interconvert freely.", "structures": "The lowest few forms of each molecule and the lowest path's saddles were relaxed in ωB97X-D3(BJ), in def2-TZVP with def2-SVP on C and H. So were that path's intermediates, and the reactants' complex and the deepest one where the potential binds them by over 34 kJ/mol, in one whole spin. That functional also gave the harmonic vibrations (by finite differences), the dipoles, the Mayer bond orders and the Hirshfeld charges, whose free atoms are spherical, spin-restricted Hartree–Fock ones. A structure that is marked as repeated is ωB97X-V's instead, as are its vibrations.", "energies": "Single points on those structures in def2-TZVPD, with no counterpoise correction. ωB97M-V is the main method, and each molecule has the spin that is lowest in it. Open shells are unrestricted, and so is a singlet saddle, pair's complex or molecule with a partly filled d shell, where ωB97X-D3(BJ) finds that lower. Those states were tested for stability only in that functional, from which the others start. The d⁰ molecules of Cr, Ru and Os were tested too, unless a doubt says otherwise, but are taken as open shells only where all four functionals prefer that by 8 kJ/mol or more, since exact exchange favours it. Other singlet molecules are restricted and untested. r²SCAN has no exact exchange, and usually puts barriers too low. Spin–orbit coupling is left out, but for the levels of free O, OH and halogen atoms, which are from separate first-order PBE0 runs in our DFT code.", "CCSD(T)": "On restricted Hartree–Fock orbitals with a frozen core, in def2-TZVPP, plus MP2's change on going to def2-QZVPP. It isn't extrapolated to a complete basis. Transition metals' outer s and p shells, and the d shells of Ga to Br and In to I, are correlated in these valence bases with no counterpoise correction, which overbinds their saddles and complexes (by up to 26 kJ/mol, or 39%, in a few tests in MP2).", "thermal_terms": "Ideal gases at 1 bar, of rigid rotors with unscaled harmonic vibrations, each in one conformer. The entropy of modes under about 100 cm⁻¹ is damped by Grimme's formula. All the methods share these terms."}, "known_errors": ["Against measurements on small molecules, ωB97M-V missed three of our five marks. Its reaction enthalpies are off by 7 kJ/mol on average (8%) in 27 cases with no transition metal, which passed, and by 20 (24%) in 14 with one, which missed. Its 16 rates of abstraction are off threefold on average, which passed. Its 12 other rates are off twentyfold, and their changes between like cases by 106%, which missed. The worst are its only two of transition metals: Ti(NMe2)4 with NH3 is ten million times too slow, for no known reason, and Fe(CO)4 with H2, which changes spin, 20,000 times too fast. Its 20 activation energies are off by 7 kJ/mol (42%), which missed. In that order CCSD(T), which lacks that Ti case, is off by 6%, 16%, elevenfold, eightfold and 21%. Four more cases have no calculated rate. Nearly all the rates are of silanes and germanes, and none is of Mo, W, Ru, Rh or Ir, nor of an exchange between centres, a silylation, an addition to an oxo or a transfer of O.", "In 47 random cases with a rate, most of them small, a separate search from other random starts gave one over ten times higher in 1 (2%), by 300,000 times, and over ten times lower in 2.", "DFT refines only the potential's lowest saddle for a stage, unless that fails. "], "molecules": {"W(CH3)2Cl3": {"spin": "doublet", "reacting_bonds": ["W–Cl 2.23 Å, order 1.19"], "charges_e": ["W +0.54"], "dipole_D": 0.61, "symmetry_number": 2}, "Al(CH3)3": {"spin": "singlet", "reacting_bonds": ["Al–C 1.96 Å, order 1.05"], "dipole_D": 0.01, "symmetry_number": 6}, "W(CH3)3Cl2": {"spin": "doublet", "reacting_bonds": ["W–C 2.09 Å, order 1.11"], "charges_e": ["W +0.57"], "dipole_D": 0.51, "symmetry_number": 6}, "Al(CH3)2Cl": {"spin": "singlet", "reacting_bonds": ["Al–Cl 2.11 Å, order 1.14"], "charges_e": ["Al +0.58"], "dipole_D": 2.18, "symmetry_number": 2}}, "reaction_enthalpy_at_298_K_kJ_mol": {"ωB97M-V": -51.0, "PW6B95-D3(BJ)": -46.5, "PBE0-D3(BJ)": -47.6, "r²SCAN-D4": -47.3, "CCSD(T)": -48.7, "range": "4.5 kJ/mol, 9% of their mean size", "signs": "agree"}, "of_which_zero_point_kJ_mol": 0.1, "reaction_entropy_at_298_K_J_mol_K": 7.7, "ωB97M-V_reaction_free_energy_at_1_bar_kJ_mol": {"100 °C": -53.8, "200 °C": -54.4, "300 °C": -55.0, "400 °C": -55.5}, "paths": [{"whole_spin": "doublet", "tries": 128, "path": "The lowest found, which DFT didn't confirm whole, so it has no rate. A lower one may exist.", "stages": [{"no_barrier": "On the potential the free reactants can fall together into an intermediate with both the old and the new bonds with no barrier. ωB97X-D3(BJ) single points at 22 places on that approach, from +4 to -62 kJ/mol over those molecules in their lowest spins, show none over 4 kJ/mol, though one between two of them wouldn't show, and that functional and basis tend to bind more than ωB97M-V does."}, {"repeated": "So it was repeated in ωB97X-V, which gave any structure and vibrations here.", "no_saddle_in_DFT": "The potential has one between an intermediate with both the old and the new bonds and the products' complex. DFT converged no saddle from it.", "electronic_energy_of_the_potentials_saddle_over_the_free_reactants_kJ_mol": {"ωB97M-V": -43.4, "PW6B95-D3(BJ)": -42.6, "PBE0-D3(BJ)": -36.2, "r²SCAN-D4": -33.2, "range": "10.2 kJ/mol, 26% of their mean size", "signs": "agree"}}], "lowest_complexes_found": [{"what": "the products' complex", "enthalpy_over_the_free_reactants_at_298_K_kJ_mol": {"ωB97M-V": -108.2, "PW6B95-D3(BJ)": -106.3, "PBE0-D3(BJ)": -101.8, "r²SCAN-D4": -97.8, "range": "10.4 kJ/mol, 10% of their mean size", "signs": "agree"}, "entropy_at_298_K_J_mol_K": -188.9, "parting": ["W–Cl 2.82 Å, order 0.31", "Al–C 3.64 Å, order 0.00"], "forming": ["W–C 2.11 Å, order 1.14", "Al–Cl 2.22 Å, order 0.80"], "other_bonds_between_the_two": ["Cl–Al 2.36 Å, order 0.51"], "charge_on_the_first_reactants_atoms_e": 0.06, "spin_on_them": 0.97}, {"what": "the reactants' complex", "enthalpy_over_the_free_reactants_at_298_K_kJ_mol": {"ωB97M-V": -32.4, "PW6B95-D3(BJ)": -33.9, "PBE0-D3(BJ)": -32.3, "r²SCAN-D4": -30.3, "range": "3.6 kJ/mol, 11% of their mean size", "signs": "agree"}, "entropy_at_298_K_J_mol_K": -163.5, "parting": ["W–Cl 2.36 Å, order 0.86", "Al–C 1.97 Å, order 1.02"], "forming": ["W–C 4.11 Å, order 0.00", "Al–Cl 2.54 Å, order 0.30"], "charge_on_the_first_reactants_atoms_e": 0.26, "spin_on_them": 0.99}]}], "doubts": ["An open 5d shell has strong spin–orbit coupling, which is left out, and can move these energies by tens of kJ/mol."], "run_times": ["search over shapes, conformers and spins, with the learned potential OrbMol-v2, 4 runs (10 to 15 atoms): 26 to 51 s each on 4 vCPUs (AMD EPYC).", "ωB97X-D3(BJ) relaxations and vibrations, and single points in four functionals, in PySCF, 2 runs (12 to 15 atoms): 770 to 1,133 s each on 8 vCPUs (AMD EPYC).", "ωB97X-D3(BJ) relaxations and vibrations, and single points in four functionals, in PySCF, 2 runs (10 to 13 atoms): 141 to 320 s each on 4 vCPUs (AMD EPYC).", "search for a reaction's path, with the learned potential OrbMol-v2, 2 runs (25 atoms): 708 to 913 s each on 16 vCPUs (AMD EPYC).", "ωB97X-D3(BJ) single points along a path, in PySCF (25 atoms): 3,514 s on 16 vCPUs (AMD EPYC).", "ωB97X-D3(BJ) saddle search and vibrations, and single points in four functionals, in PySCF (25 atoms): 29,590 s on 16 vCPUs (AMD EPYC).", "ωB97X-V saddle search and vibrations, and single points in four functionals, in PySCF (25 atoms): 24,163 s on 32 vCPUs (AMD EPYC).", "ωB97X-D3(BJ) relaxation of a complex, its vibrations, and single points in four functionals, in PySCF, 3 runs (25 atoms): 5,758 to 7,628 s each on 16 vCPUs (AMD EPYC, Intel Xeon).", "ωB97X-V relaxation of a complex, its vibrations, and single points in four functionals, in PySCF (25 atoms): 4,848 s on 32 vCPUs (AMD EPYC).", "CCSD(T) in a triple-zeta basis, and MP2 in that and a quadruple-zeta one, in PySCF, 2 runs (12 to 15 atoms): 6,373 to 8,952 s each on 32 vCPUs (AMD EPYC).", "CCSD(T) in a triple-zeta basis, and MP2 in that and a quadruple-zeta one, in PySCF, 2 runs (10 to 13 atoms): 167 to 398 s each on 8 vCPUs (AMD EPYC)."]}